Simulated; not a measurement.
{"property": "how strain changes a point defect's energies", "host": "α-Al2O3", "formula": "Al2O3", "defect": "W on a site of Al", "symbol": "W_Al", "method": "Plane-wave PAW DFT, in a supercell of 190 sites with one k-point away from Γ, Gaussian smearing of 0.01 eV and no symmetry, at 0 K and without vibrations, dispersion or spin–orbit coupling. Each charge starts from its own lowest site, structure and spin, which a search of many sites, rebonded shapes and random moves had found in r²SCAN and HSE06, without strain. HSE06 relaxed the atoms to 0.005 eV/Å without strain, and to 0.01 at each strain of the series. DD-r²SCAN and r²SCAN each moved the atoms again, without strain. Each method has its own lattice and elastic constants, and its cutoff's middle is 510 eV in HSE06, 570 eV in DD-r²SCAN and 570 eV in r²SCAN. DD-r²SCAN is a dielectric-dependent global hybrid on r²SCAN, whose 32.2% of exact exchange is the inverse of r²SCAN's optical permittivity. G₀W₀ gives only the slope of the host's gap, on r²SCAN's orbitals and lattice and among 4×4×4 k-points. Each relaxed cell was searched for lower electronic states, with an open shell's net spin held. A strained one starts from the unstrained structure and magnetic order, so another form may come lower under strain. Dipoles come from the stress less the perfect supercell's, averaged over the defect's own symmetry. Charged formation energies have Kumagai and Oba's correction, with r²SCAN's static permittivity and its slope in the strain. Their dipoles take the band edge's own slope, in place of the program's estimated offset.", "known_error": "Against measurements, and as a share of their mean size, HSE06 missed the volumes of 12 dopants in Si, Ge, GaAs and diamond by 20% on average, the pressure shifts of 16 levels in Si, Ge, GaAs and InP by 19%, and the traceless dipoles of 6 defects in Si and diamond by 26%, with every clear sign right. Most of those levels' shifts are largely the band's own. No other host was checked, and so no oxide or nitride.", "definitions": "Strain and stress are positive in tension. The conventional cell's a lies along x and its b in the plane of x and y, and tensors are listed as xx, yy, zz, yz, xz and xy. The elastic dipole is minus the formation energy's slope in the strain, with the atoms' chemical potentials fixed. The relaxation volume is that energy's slope in the pressure, where 1 Å³ is 6.24 meV/GPa. It's the crystal's change of volume at a fixed number of sites. An atom's listed neighbours are only its nearest, and may leave out bonds that are over about a tenth longer. A charged defect's values depend on where its electrons go, and have the Fermi level tied to the valence band's top unless they name the conduction band. Where a strain splits either edge, dipoles and slopes take its mean, while the series takes the highest valence state and the lowest conduction one. Under biaxial strain the crystal is a film on the named plane with a free face, and under uniaxial stress a bar along the named direction with free sides, both by linear elasticity. Slopes are for the printed orientation under each equivalent plane or direction. The series takes at each sign the one that lowers the energy most, as if the defect could turn. Each charge is oriented and turned by itself, so the difference of two charges' printed slopes needn't be a level's. The values hold only for the printed form and its copies under the host's symmetry. Any form on an unlike site or along an unlike bond wasn't strained, though it can lie close in energy and have slopes of the other sign.", "notes": ["By the search it can also take the charge -4, -1 and +3, at which it wasn't strained.", "All the methods share a supercell and k-point that needn't have the host's symmetry. Where an unpaired electron has nearly equal orbitals to choose from, that can pick one or turn the dipole."], "host_crystal": {"space_group": "R-3c", "a_b_c_Å": {"HSE06": [4.753, 4.753, 12.98], "DD-r²SCAN": [4.719, 4.719, 12.89], "r²SCAN": [4.759, 4.759, 12.996]}, "volume_per_atom_Å3": {"HSE06": 8.46, "DD-r²SCAN": 8.29, "r²SCAN": 8.5}, "bulk_modulus_GPa": {"HSE06": 258, "DD-r²SCAN": 277, "r²SCAN": 255}, "elastic_constants_in_HSE06_GPa": {"C11": 500, "C12": 166, "C13": 121, "C14": 21, "C24": -21, "C33": 503, "C44": 150, "C56": 21, "C66": 167}, "band_gap_eV": {"HSE06": 8.17, "DD-r²SCAN": 10.51, "r²SCAN": 7.15}, "gap_under_pressure_meV_per_GPa": {"HSE06": 51.3, "DD-r²SCAN": 50.2, "r²SCAN": 49.6, "G₀W₀": 56.8}, "dipole_to_add_per_unit_charge_for_the_conduction_band_in_HSE06_eV": [17.6, 17.6, 5.3, 0.0, 0.0, 0.0]}, "states": [{"charge": 2, "net_spin_μB": 1, "structure_in_HSE06": {"point_group_within_0.04_Å": "1", "in_words": "One W has 6 O at 1.84 to 2.02 Å, and lies on a site of Al, which in the perfect crystal has 6 neighbours at a mean 1.91 Å. The largest moments, in μB, are 0.73 on W.", "nearest_atoms_Å": ["W 0.00 0.00 0.00", "O 0.74 -1.43 -0.88", "O 0.89 1.47 -0.86", "O -1.73 0.12 -0.88", "O -0.78 1.27 1.32", "O 1.47 0.07 1.34", "O -0.76 -1.29 1.35"]}, "Bader_charges_and_volumes_in_HSE06": "W +2.90 e and 9.1 Å³; the perfect host's Al +2.59 e and 3.1 Å³; the perfect host's O -1.72 e and 12.0 Å³", "elastic_dipole_eV": {"HSE06": [9.7, 8.9, 25.4, -0.9, -0.5, 1.9], "DD-r²SCAN": [10.5, 9.8, 26.3, -0.9, -0.5, 2.0], "r²SCAN": [10.1, 9.1, 25.9, -0.9, -0.6, 2.0]}, "relaxation_volume_Å3": {"HSE06": 9.4, "DD-r²SCAN": 9.2, "r²SCAN": 9.7}, "relaxation_volume_with_the_Fermi_level_at_the_conduction_band_Å3": {"HSE06": 25.8, "DD-r²SCAN": 25.3, "r²SCAN": 25.6}, "slopes_of_the_formation_energy": {"meV_per_%_of_biaxial_strain": {"(0 0 1)": {"HSE06": -64, "DD-r²SCAN": -76, "r²SCAN": -69}}, "meV_per_%_of_strain_under_uniaxial_stress": {"[1 0 0]": {"HSE06": -29, "DD-r²SCAN": -33, "r²SCAN": -32}, "[0 1 0]": {"HSE06": 4, "DD-r²SCAN": 0, "r²SCAN": 2}, "[1 1 0]": {"HSE06": -42, "DD-r²SCAN": -47, "r²SCAN": -43}}}}, {"charge": 1, "net_spin_μB": 2, "structure_in_HSE06": {"point_group_within_0.04_Å": "1", "in_words": "One W has 6 O at 1.95 to 2.05 Å and 1 Al at 2.77 Å, and lies on a site of Al, which in the perfect crystal has 6 neighbours at a mean 1.91 Å. The largest moments, in μB, are 1.48 on W.", "nearest_atoms_Å": ["W 0.00 0.00 0.00", "O 0.93 -1.47 0.88", "O 0.76 1.57 0.88", "O -1.79 -0.10 0.90", "O -0.79 -1.26 -1.36", "O -0.74 1.31 -1.37", "O 1.51 -0.02 -1.39", "Al 0.00 0.01 -2.77"]}, "Bader_charges_and_volumes_in_HSE06": "W +2.48 e and 10.3 Å³", "elastic_dipole_eV": {"HSE06": [12.2, 10.6, 18.9, -0.6, -1.2, -0.2], "DD-r²SCAN": [13.4, 11.8, 19.9, -0.5, -1.2, -0.2], "r²SCAN": [11.5, 11.5, 19.2, 0.0, 0.0, 0.0]}, "relaxation_volume_Å3": {"HSE06": 8.8, "DD-r²SCAN": 8.8, "r²SCAN": 8.9}, "relaxation_volume_with_the_Fermi_level_at_the_conduction_band_Å3": {"HSE06": 17.0, "DD-r²SCAN": 16.8, "r²SCAN": 16.9}, "slopes_of_the_formation_energy": {"meV_per_%_of_biaxial_strain": {"(0 0 1)": {"HSE06": -137, "DD-r²SCAN": -156, "r²SCAN": -140}}, "meV_per_%_of_strain_under_uniaxial_stress": {"[1 0 0]": {"HSE06": -60, "DD-r²SCAN": -66, "r²SCAN": -49}, "[0 1 0]": {"HSE06": -43, "DD-r²SCAN": -50, "r²SCAN": -49}, "[1 1 0]": {"HSE06": -41, "DD-r²SCAN": -49, "r²SCAN": -49}}}}, {"charge": 0, "net_spin_μB": 3, "structure_in_HSE06": {"point_group_within_0.04_Å": "3", "in_words": "One W has 6 O at 2.04 to 2.08 Å and 4 Al at 2.70 to 2.84 Å, and lies on a site of Al, which in the perfect crystal has 6 neighbours at a mean 1.91 Å. The largest moments, in μB, are 2.23 on W.", "nearest_atoms_Å": ["W 0.00 0.00 0.00", "O -0.81 1.64 0.90", "O 1.82 -0.12 0.90", "O -1.02 -1.52 0.90", "O 0.80 -1.32 -1.40", "O -1.54 -0.03 -1.40", "O 0.74 1.35 -1.40", "Al 0.00 0.00 -2.70", "Al -0.01 2.80 -0.47", "Al 2.43 -1.40 -0.47", "Al -2.42 -1.41 -0.47"]}, "Bader_charges_and_volumes_in_HSE06": "W +1.98 e and 11.8 Å³", "elastic_dipole_eV": {"HSE06": [16.4, 16.4, 13.9, 0.0, 0.0, 0.0], "DD-r²SCAN": [17.9, 17.9, 15.1, 0.0, 0.0, 0.0], "r²SCAN": [16.6, 16.6, 13.8, 0.0, 0.0, 0.0]}, "relaxation_volume_Å3": {"HSE06": 9.7, "DD-r²SCAN": 9.8, "r²SCAN": 9.8}, "slopes_of_the_formation_energy": {"meV_per_%_of_biaxial_strain": {"(0 0 1)": {"HSE06": -261, "DD-r²SCAN": -285, "r²SCAN": -266}}, "meV_per_%_of_strain_under_uniaxial_stress": {"[1 0 0], [0 1 0], [1 1 0]": {"HSE06": -91, "DD-r²SCAN": -101, "r²SCAN": -94}}}}], "levels": [{"transition": "(+2/+1)", "above_the_valence_band_eV": {"HSE06": 3.16, "DD-r²SCAN": 3.98, "r²SCAN": 2.48}, "growth_of_its_distance_from_the_valence_band_meV_per_GPa": {"HSE06": -4, "DD-r²SCAN": -3, "r²SCAN": -5}, "growth_of_its_distance_from_the_conduction_band_meV_per_GPa": {"HSE06": 55, "DD-r²SCAN": 53, "r²SCAN": 54}}, {"transition": "(+1/0)", "above_the_valence_band_eV": {"HSE06": 4.3, "DD-r²SCAN": 5.23, "r²SCAN": 3.57}, "growth_of_its_distance_from_the_valence_band_meV_per_GPa": {"HSE06": 6, "DD-r²SCAN": 6, "r²SCAN": 5}, "growth_of_its_distance_from_the_conduction_band_meV_per_GPa": {"HSE06": 46, "DD-r²SCAN": 44, "r²SCAN": 45}}], "agreement_of_the_methods": "Each of the defect's volumes and slopes has 3 methods. Of the 18 that aren't close to zero, they agree on every sign, and their range is a median 10% of the largest size. They agree on the order of the charges' volumes.", "series_in_HSE06": {"hydrostatic_pressure": {"volume_change_%": [-1.5, 0.0, 1.5], "pressure_GPa": [3.99, 0.0, -3.74], "band_gap_eV": [8.369, 8.17, 7.973], "charge_+2": {"change_in_formation_energy_meV": [230, 0, -222], "the_same_at_the_conduction_band_meV": [628, 0, -616], "mean_distance_from_W_to_its_6_nearest_O_Å": [1.944, 1.949, 1.955]}, "charge_+1": {"change_in_formation_energy_meV": [216, 0, -207], "the_same_at_the_conduction_band_meV": [415, 0, -404], "mean_distance_from_W_to_its_6_nearest_O_Å": [1.997, 2.003, 2.01]}, "charge_0": {"change_in_formation_energy_meV": [237, 0, -228], "mean_distance_from_W_to_its_6_nearest_O_Å": [2.052, 2.06, 2.067]}, "(+2/+1)_above_the_valence_band_eV": [3.149, 3.164, 3.178], "(+1/0)_above_the_valence_band_eV": [4.321, 4.3, 4.278]}, "biaxial_strain_on_(0 0 1)": {"strain_%": [-2.0, -1.0, 0.0, 1.0, 2.0], "stress_GPa": [-13.01, -6.29, 0.0, 5.88, 11.37], "volume_change_per_unit_strain": 1.52, "band_gap_eV": [8.594, 8.408, 8.17, 7.843, 7.519], "rise_of_the_valence_top_beyond_its_mean_slope_meV": [222, 88, 0, -2, -6], "charge_+2": {"change_in_formation_energy_meV": [576, 240, 0, -64, -131], "the_same_at_the_conduction_band_meV": [1424, 716, 0, -718, -1433], "mean_distance_from_W_to_its_6_nearest_O_Å": [1.937, 1.943, 1.949, 1.955, 1.961]}, "charge_+1": {"change_in_formation_energy_meV": [493, 222, 0, -137, -275], "the_same_at_the_conduction_band_meV": [917, 460, 0, -464, -926], "mean_distance_from_W_to_its_6_nearest_O_Å": [1.988, 1.996, 2.003, 2.011, 2.018]}, "charge_0": {"change_in_formation_energy_meV": [519, 260, 0, -260, -519], "mean_distance_from_W_to_its_6_nearest_O_Å": [2.042, 2.051, 2.06, 2.068, 2.077]}, "(+2/+1)_above_the_valence_band_eV": [3.08, 3.146, 3.164, 3.091, 3.02], "(+1/0)_above_the_valence_band_eV": [4.326, 4.338, 4.3, 4.176, 4.056]}, "uniaxial_stress_along_[1 0 0]_unless_another_is_named": {"strain_%": [-1.0, 0.0, 1.0], "stress_GPa": [-4.3, 0.0, 4.23], "volume_change_per_unit_strain": 0.53, "band_gap_eV": [8.242, 8.17, 8.053], "rise_of_the_valence_top_beyond_its_mean_slope_meV": [40, 0, 0], "charge_+2": {"direction": ["[0 1 0]", null, "[1 1 0]"], "change_in_formation_energy_meV": [76, 0, -43], "the_same_at_the_conduction_band_meV": [220, 0, -277], "mean_distance_from_W_to_its_6_nearest_O_Å": [1.947, 1.949, 1.952]}, "charge_+1": {"direction": ["[1 1 0]", null, "[1 0 0]"], "change_in_formation_energy_meV": [80, 0, -63], "the_same_at_the_conduction_band_meV": [152, 0, -180], "mean_distance_from_W_to_its_6_nearest_O_Å": [2.001, 2.003, 2.006]}, "charge_0": {"change_in_formation_energy_meV": [91, 0, -92], "mean_distance_from_W_to_its_6_nearest_O_Å": [2.056, 2.06, 2.062]}, "(+2/+1)_above_the_valence_band_eV": [3.169, 3.164, 3.143], "(+1/0)_above_the_valence_band_eV": [4.31, 4.3, 4.271]}}, "run_times": ["HSE06 relaxation and search for lower states of the perfect supercell, in the DFT code (190 atoms): 35 s on one H200.", "HSE06 relaxation and search for lower states, in the DFT code, 3 runs (190 atoms): 23 to 62 s each on one H200.", "HSE06 relaxations and searches for lower states under strain of the perfect supercell, in the DFT code (190 atoms): 43 s on one H100.", "HSE06 relaxations and searches for lower states under strain of the perfect supercell, in the DFT code, 4 runs (190 atoms): 38 to 74 s each on one H200.", "HSE06 relaxations and searches for lower states under strain, in the DFT code, 3 runs (190 atoms): 128 to 318 s each on one H200.", "DD-r²SCAN relaxation and search for lower states of the perfect supercell, in the DFT code (190 atoms): 36 s on one H200.", "DD-r²SCAN relaxation and search for lower states, in the DFT code, 3 runs (190 atoms): 31 to 98 s each on one H200.", "r²SCAN relaxation and search for lower states of the perfect supercell, in the DFT code (190 atoms): 118 s on 8 vCPUs (AMD EPYC).", "r²SCAN relaxation and search for lower states, in the DFT code, 3 runs (190 atoms): 343 to 375 s each on 8 vCPUs (AMD EPYC, Intel Xeon)."]}